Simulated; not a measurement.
{"property": "nucleation of a metal on a surface: a small cluster, flat against heaped", "metal": "Zn", "atoms": 6, "substrate": "bare MgO(100)", "series": ["Zn clusters on bare MgO(100), by the number of atoms", "Clusters of 6 atoms on bare MgO(100), by the metal", "Clusters of 6 Zn atoms, by the substrate"], "slab": "The slab was cut from the bulk crystal, with 3 planes, of which the lowest is held. Its back is bare and relaxed. Its cell has 96 atoms.", "method": "Plane-wave PAW DFT, with a dipole correction, a 2×2 k-mesh shifted off Γ and 0.03 eV of Gaussian smearing, from which the energies are extrapolated to none. r²SCAN+rVV10 (cutoff 570 eV) chose the structures. PBEsol (510 eV) and rev-vdW-DF2 (510 eV) relaxed those again wherever they give a value, with no wider search. All are on r²SCAN+rVV10's lattice. HSE06+D3(BJ) (510 eV) gives single points on r²SCAN+rVV10's structures. In the DFT code each final energy had a search for lower electronic states with collinear spins, which doesn't try every magnetic order. There is no spin–orbit, zero-point or thermal term, and no vibrations were calculated. The free atom is in each method's lowest state, which needn't be the real atom's.", "search": "The learned potentials PET-MAD-S v1.6.0 and PET-OMat-S v1.0.0 (with D3) and a third one relaxed 490 random, grown and altered starts, and any that split or came within 4.3 Å of its periodic image was dropped. r²SCAN+rVV10 at 450 eV on a 1×1 k-mesh shifted off Γ began to relax 22 of their low structures, and went on with 8, of which 4 had the full settings. A potential also chose some of the relaxations' steps, but every structure here ends on DFT's own forces (at most 0.06 eV/Å, or 0.08 in the other relaxed methods).", "definitions": "A cluster is heaped if an atom sits on top of others, or stands over 1.2 Å above one and clearly further from the slab, so an upright one counts. Any other is called flat, and can be tilted, puckered or even three-dimensional. Either may be a saddle. One under which a bond of the slab has parted counts apart, as reacted. Reactions, alloying and defects weren't searched for. But for their difference, the energies are of the lower of flat and heaped, and a positive binding is a gain.", "known_errors": "This method missed our own marks against measurements. In r²SCAN+rVV10, dimers' binding on metals had a median error of 47% (0.09 eV; always guessing the measured median gives 34%), too strong in 6 of 14, with the right sign in 10 of 11 changes over 0.1 eV. Lone atoms' binding, nearly all on metals, had a median error of 26% (0.53 eV; always guessing the measured median gives 15%), too strong in 21 of 26, with the right sign in 48 of 62 changes over 0.1 eV. Whether the flat cluster of six is the lower gave the observed wetting in 50 of 59 pairs, and wrongly said 'wets' in 9 and 'does not wet' in 0, while guessing that metals alone are wetted gets 50. No nitride, silica or passivated face was among these. A search of twice the effort from another seed, on 25 random pairs of this sort, ended over 0.1 eV lower for 8 of 129 structures and as much higher for 1 (by at most 1.2 eV, or 11% of that one's binding against free atoms). It found 6 forms that the first hadn't, and missed 3. With a denser mesh (and a metal one layer thicker) or a wider sheet, the binding per atom of 12 clusters of four against free atoms moved by at most 0.09 eV (2%). Heaped less flat moved by at most 0.11 eV (10% of its mean size), but for one case whose new search missed the lowest heap, by 2.0 eV.", "doubts": ["Some of these results are doubtful; see the notes after them."], "note": "Its flat form's atoms differ in height by 0.9 Å, so that form isn't a level layer.", "energies_eV": {"heaped less flat, for the whole cluster (positive if flat is lower)": {"r²SCAN+rVV10": 0.03, "PBEsol": -0.09, "rev-vdW-DF2": -0.01, "HSE06+D3(BJ)": 0.09}, "binding per atom, against lone adatoms": {"r²SCAN+rVV10": 0.35, "PBEsol": 0.39, "rev-vdW-DF2": 0.17}, "binding of the last atom, against a lone adatom": {"r²SCAN+rVV10": 0.5, "PBEsol": 0.53, "rev-vdW-DF2": 0.21}, "energy per atom over the bulk metal": {"r²SCAN+rVV10": 1.04, "PBEsol": 1.0, "rev-vdW-DF2": 0.77}, "binding per atom, against free atoms": {"r²SCAN+rVV10": 0.65, "PBEsol": 0.58, "rev-vdW-DF2": 0.33, "HSE06+D3(BJ)": 0.58}, "binding against two clusters, of 4 and 2 atoms": {"r²SCAN+rVV10": 0.74, "PBEsol": 0.74, "rev-vdW-DF2": 0.34, "HSE06+D3(BJ)": 0.61}, "binding against two clusters, of 3 and 3 atoms": {"r²SCAN+rVV10": 0.97, "PBEsol": 1.02, "rev-vdW-DF2": 0.49}}, "agreement_on_the_sign": {"heaped less flat, for the whole cluster (positive if flat is lower)": "the methods disagree", "binding per atom, against lone adatoms": "all 4 methods agree"}, "structures_in_r²SCAN+rVV10": {"surface_cell_ang": [[11.87, 0.0], [0.0, 11.87]], "flat": {"shape": "three-dimensional", "raised_atoms": 0, "distances_between_neighbours_ang": [2.48, 2.49, 2.5, 2.5, 2.5, 2.5, 2.81, 2.83], "each_atom's_nearest_in_the_slab_ang": ["O 2.45", "O 2.48", "O 2.17", "Mg 3.12", "O 2.37", "Mg 3.16"], "heights_over_the_clean_slab's_highest_atom_but_H_ang": [2.42, 2.44, 2.21, 3.06, 2.35, 3.12], "largest_move_of_a_slab_atom_but_H_ang": 0.06, "bader_charge_e": -0.22, "atoms'_Hirshfeld_moments_muB": [0.0, 0.0, 0.0, 0.0, 0.0, 0.0], "moment_of_the_cell_muB": 0.0, "highest_filled_and_lowest_empty_level_on_the_mesh_from_the_vacuum_eV": [-4.38, -2.87], "binding_within_the_cluster_lifted_off_and_frozen_eV": 1.67, "binding_of_that_frozen_cluster_to_the_slab_eV": 2.22, "distance_to_its_periodic_image_ang": 7.4, "atoms_from_its_middle_ang": ["Zn 0.63 1.81 -0.18", "Zn -1.80 -0.58 -0.16", "Zn 0.97 -0.99 -0.39", "Zn -0.62 -2.70 0.46", "Zn -1.86 1.91 -0.25", "Zn 2.68 0.56 0.52"], "nearest_slab_atoms_ang": ["O 1.11 -1.08 -2.56", "O -1.87 1.90 -2.62", "O 1.11 1.89 -2.58", "O -1.86 -1.07 -2.59", "Mg -0.39 0.42 -2.66", "Mg -3.39 0.42 -2.61", "Mg -0.39 3.43 -2.61", "Mg -0.39 -2.61 -2.64", "Mg 2.65 0.43 -2.64", "Mg -3.37 3.40 -2.63", "Mg 2.62 -2.59 -2.62"]}, "heaped": {"shape": "three-dimensional", "raised_atoms": 1, "distances_between_neighbours_ang": [2.46, 2.51, 2.52, 2.54, 2.55, 2.56, 2.58, 2.77, 2.97, 2.98, 2.98], "each_atom's_nearest_in_the_slab_ang": ["Mg 3.56", "O 2.45", "O 4.63", "O 2.26", "O 2.15", "Mg 3.20"], "heights_over_the_clean_slab's_highest_atom_but_H_ang": [3.36, 2.4, 4.58, 2.3, 2.2, 3.2], "largest_move_of_a_slab_atom_but_H_ang": 0.08, "bader_charge_e": -0.19, "atoms'_Hirshfeld_moments_muB": [0.0, 0.0, 0.0, 0.0, 0.0, 0.0], "moment_of_the_cell_muB": 0.0, "highest_filled_and_lowest_empty_level_on_the_mesh_from_the_vacuum_eV": [-4.69, -3.28], "binding_within_the_cluster_lifted_off_and_frozen_eV": 2.05, "binding_of_that_frozen_cluster_to_the_slab_eV": 1.8, "distance_to_its_periodic_image_ang": 7.6, "atoms_from_its_middle_ang": ["Zn -1.84 0.47 0.35", "Zn -2.06 -1.78 -0.61", "Zn 0.41 0.75 1.58", "Zn 0.42 -1.16 -0.71", "Zn 0.65 1.60 -0.80", "Zn 2.42 0.12 0.20"], "nearest_slab_atoms_ang": ["O 0.72 1.67 -2.95", "O 0.73 -1.33 -2.94", "O -2.25 -1.31 -3.00", "Mg -0.77 -2.86 -3.01", "Mg -0.82 0.19 -3.05", "Mg 2.28 0.15 -3.00", "Mg -0.79 3.18 -3.05", "Mg -3.75 -2.82 -3.03", "Mg 2.24 3.17 -3.03", "Mg 2.24 -2.83 -3.04"]}}, "states_in_HSE06+D3(BJ)": {"flat": {"moment_of_the_cell_muB": 0.0, "highest_filled_and_lowest_empty_level_on_the_mesh_from_the_vacuum_eV": [-4.31, -2.55]}, "heaped": {"moment_of_the_cell_muB": 0.0, "highest_filled_and_lowest_empty_level_on_the_mesh_from_the_vacuum_eV": [-4.63, -2.95]}, "clean slab": {"band_edges_from_the_vacuum_on_a_2x2_mesh_through_Gamma_eV": [-6.11, -1.22]}, "D3's_part_of_heaped_less_flat_which_can_jump_with_coordination_eV": 0.22}, "lone_adatom": {"binding_against_the_free_atom_eV": {"r²SCAN+rVV10": 0.3, "PBEsol": 0.19, "rev-vdW-DF2": 0.16}, "in_r²SCAN+rVV10": {"each_atom's_nearest_in_the_slab_ang": ["O 2.40"], "heights_over_the_clean_slab's_highest_atom_but_H_ang": [2.44], "largest_move_of_a_slab_atom_but_H_ang": 0.04, "bader_charge_e": -0.04, "atoms'_Hirshfeld_moments_muB": [0.0], "moment_of_the_cell_muB": 0.0, "highest_filled_and_lowest_empty_level_on_the_mesh_from_the_vacuum_eV": [-5.13, -1.62]}}, "free_atom's_unpaired_electrons": {"r²SCAN+rVV10": 0.0, "PBEsol": 0.0, "rev-vdW-DF2": 0.0, "HSE06+D3(BJ)": 0.0}, "bulk_metal_cohesive_energy_eV": {"r²SCAN+rVV10": 1.69, "PBEsol": 1.58, "rev-vdW-DF2": 1.1}, "clean_slab_in_r²SCAN+rVV10": {"band_edges_from_the_vacuum_on_a_2x2_mesh_through_Gamma_eV": [-5.46, -1.36]}, "other_runs": "Those of the lone adatom, the clean slab and the other references are in this pair's record of two atoms, and each smaller cluster's in its own.", "notes_on_the_results": {"doubts": ["With 5 and 6 Zn a learned potential gave a lower structure that came too near its periodic image, such as an endless chain, so a larger cell may hold a lower and longer shape."]}, "run_times": ["relaxations with a learned potential, and not DFT, 5 runs (102 atoms): 1 to 23 s each on one shared H100.", "search for a cluster's structures on the learned potential PET-MAD-S v1.6.0 (102 atoms): 338 s on 8 vCPUs (AMD EPYC).", "search for a cluster's structures on the learned potential PET-OMat-S v1.0.0 (102 atoms): 390 s on 8 vCPUs (AMD EPYC).", "r²SCAN+rVV10 points of a first look at a cluster, in the DFT code, 7 runs (102 atoms): 11 to 15 s each on one H100.", "r²SCAN+rVV10 points of a first look at a cluster (first steps chosen on PET-MAD-S v1.6.0, corrected to them), in the DFT code, 9 runs (102 atoms): 20 to 30 s each on one H100.", "r²SCAN+rVV10 points of a first look at a cluster (first steps chosen on PET-OMat-S v1.0.0, corrected to them), in the DFT code, 6 runs (102 atoms): 18 to 30 s each on one H100.", "r²SCAN+rVV10 points that relax a cluster (first steps chosen on PET-OMat-S v1.0.0, corrected to them), in the DFT code, 3 runs (102 atoms): 24 to 27 s each on one H100.", "r²SCAN+rVV10 points that relax a cluster, in the DFT code, 3 runs (102 atoms): 19 to 23 s each on one H100.", "r²SCAN+rVV10 points that relax a cluster (first steps chosen on PET-MAD-S v1.6.0, corrected to them), in the DFT code, 2 runs (102 atoms): 21 to 24 s each on one H100.", "r²SCAN+rVV10 points that relax a cluster, with the search for lower states (first steps chosen on PET-OMat-S v1.0.0, corrected to them), in the DFT code, 2 runs (102 atoms): 31 to 37 s each on one H100.", "r²SCAN+rVV10 points that relax a cluster, with the search for lower states, in the DFT code (102 atoms): 24 s on one H100.", "r²SCAN+rVV10 points that relax a cluster, with the search for lower states (first steps chosen on PET-MAD-S v1.6.0, corrected to them), in the DFT code (102 atoms): 36 s on one H100.", "PBEsol points that relax a cluster, with the search for lower states (first steps chosen on PET-OMat-S v1.0.0, corrected to them), in the DFT code (102 atoms): 29 s on one H100.", "rev-vdW-DF2 points that relax a cluster, with the search for lower states (first steps chosen on PET-OMat-S v1.0.0, corrected to them), in the DFT code (102 atoms): 31 s on one H100.", "HSE06+D3(BJ) single point of a cluster on its slab, with the search for lower states, in the DFT code, 2 runs (102 atoms): 45 to 54 s each on one H100.", "r²SCAN+rVV10 single points of a cluster lifted off its slab, with the search for lower states, in the DFT code, 2 runs (6 atoms): 13 to 17 s each on one H100.", "PBEsol points that relax a cluster, with the search for lower states (first steps chosen on PET-MAD-S v1.6.0, corrected to them), in the DFT code (102 atoms): 36 s on one H100.", "rev-vdW-DF2 points that relax a cluster, with the search for lower states (first steps chosen on PET-MAD-S v1.6.0, corrected to them), in the DFT code (102 atoms): 31 s on one H100."]}